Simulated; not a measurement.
{"property": "local vibrational modes of a defect", "host": "crystalline InGaZnO₄, with Ga and Zn ordered in rows", "formula": "InGaZnO4", "defect": "N on a site of O paired with Si on a site of Ga", "symbol": "N_O–Si_Ga", "charge": "+2", "space_group_of_the_host": "P2/m", "series": ["Local modes of N on a site of O paired with another defect, in crystalline InGaZnO₄, with Ga and Zn ordered in rows", "Local modes of N_O–Si_Ga in crystalline InGaZnO₄, with Ga and Zn ordered in rows, by charge", "Local modes of N_O–Si_Ga(+2) across hosts"], "method": "Every value is calculated by DFT, and not measured, in the plane-wave PAW program VASP 6.6.1, and is in the meta-GGA r²SCAN unless it's under another method's name. The cell has 84 sites, on the lattice of r²SCAN in our DFT code, with one mean-value k-point, a cutoff of 500 eV and the PAW files Ga_d_GW, In_d, N_GW_new, O_GW_new, Si and Zn_GW. Its charge has a uniform background, and its forces no correction for that. Each run began with a rough one in PBEsol, from neutral atoms, whose mismatch in charge can set off a BRMIX warning there. The form and spin that it starts from were the lowest at this charge in HSE06, in a search of many sites, shapes and spins in our DFT code, on an earlier build, in which this charge is stable for some Fermi levels. That leaves out states whose carrier spreads into the host's bands. Such a search misses a lower form in about 4% of cases. r²SCAN relaxed that start, and moved each light atom (Si#2 and N#1) by ±0.02 Å along three axes. The other force constants began as the perfect supercell's in r²SCAN, with guessed springs for new bonds. Those that a local mode needs were then calculated, by further moves along it, until at least 95% of it lay along calculated moves. That analysis is by our own code. To compare methods, the screened hybrid HSE06 and the GGAs PBEsol and RPBE were each set to relax the defect in that cell, and to move it there along the highest of those modes, up to three (only the highest of a degenerate set), allowing for a small change in their shape. All keep that one lattice. Each method's own would change its values. There is no dispersion term, spin–orbit coupling, temperature or zero-point expansion of the lattice.", "lab_check": "For modes of heavier atoms, r²SCAN passed a check against 45 measured lines in semiconductors, with none in an oxide. It found no mode for one. Its harmonic values of the rest were 2.0% off on average and 9% at worst, and its changes between defects in one host were 8% off, with the right sign in 269 of the 270 that were over 3%. HSE06 was about 2% off, and PBEsol and RPBE 3 to 4% too low. Over both H and heavier atoms, 45 isotope shifts were 4.6% off. Most of the measured lines were read in abstracts, reviews and tables, and no mode in a gap of the host's bands was among them.", "known_error": "In 95 defects in oxides, nitrides and other crystals with wide gaps, a cell of about twice this size changed local modes by 0.5% on average and 2.6% at most, but for one that relaxed otherwise. A 2×2×2 k-mesh changed those of about 120 defects by 0.2% on average and 3% at most. Harder PAW files at 950 eV changed 115 defects' modes by 0.5% on average and 7% at most. Moving every atom changed three defects' by at most 0.2%. A mode near a band's edge can count as local in one cell and not in another, and one can be missed if it's weakly localised, above all in a gap, or if it lies mostly on a displaced neighbour. Under 1,000 cm⁻¹ HSE06's values, which come from its forces, are now and then rough. ", "definitions": "A local mode here lies outside the perfect crystal's phonon bands (over 1% above their top, or in a gap and 2.5% clear of them), and has at least 30% of its kinetic energy on the light atoms and their neighbours. The defect's other atoms may have modes of their own, which are given apart, and only where they were calculated and lie over 2% above the bands. The point group is that of the atoms within about 3 Å of the defect, to 0.05 Å. Modes that it makes degenerate are given as one, at their mean, since the cell's shape and its k-points can split them, and can lower the point group too. Wavenumbers are harmonic unless they're called anharmonic, and are for each element's commonest isotope. Whether a mode shows in infrared absorption or Raman scattering isn't calculated. A light atom's force constants and own wavenumbers are with every other atom held, along its three principal axes, and aren't lines of a spectrum. Its quartiles are those of the wavenumbers among which its kinetic energy along that axis is shared once all atoms move. Inside the host's bands these are rough, since they rest mostly on the perfect crystal's force constants, and are no sharp lines. A small v is a vacancy.", "notes": ["In the search this charge was stable over less than 0.15 eV of Fermi levels in HSE06 and not stable in r²SCAN, so it may not occur in equilibrium."], "structure_in_r²SCAN": {"shape": "One N lies 0.38 Å from a 4-fold site of O, with 1 O at 1.60 Å, 1 Si at 1.74 Å, 1 Ga at 2.01 Å and 1 Zn at 2.07 Å. One Si lies 0.32 Å from a 5-fold site of Ga, with 4 O at 1.65 to 1.82 Å and 1 N at 1.74 Å. Those two atoms are 1.74 Å apart.", "point_group": "C1", "atoms_Å": {"N#1": "0.000 0.000 0.000", "Si#2": "0.028 -1.697 0.380", "O#3": "0.014 -0.954 -1.279", "O#4": "-1.391 -2.532 0.301", "O#5": "1.449 -2.544 0.235", "O#6": "0.019 -1.611 2.144", "Ga#7": "-1.610 1.204 -0.003", "Zn#8": "1.690 1.190 0.021"}, "largest_force_left_eV/Å": 0.008}, "electrons_in_r²SCAN": {"net_spin_μB": 0, "least_gap_within_one_spin_at_the_k_point_eV": 2.61, "energies_of_other_net_spins_above_it_unrelaxed_eV": {"2 μB": 2.66}}, "top_of_the_host's_phonon_bands_in_r²SCAN": "697 cm⁻¹, from the force constants of a perfect cell of 168 sites. Those lack the long-range field of the longest longitudinal optical waves, which may lie higher, or in a gap. Without that field a gap among the optical bands can also close, and a mode in it then isn't listed.", "local_modes": [{"r²SCAN_wavenumber_cm⁻¹": 913, "degeneracy": 1, "lies": "31% above the host's phonon bands", "motion": "It's shared by N#1 and Si#2.", "shares_of_its_kinetic_energy": {"N#1": 0.4, "Si#2": 0.39, "O#4": 0.15, "O#3": 0.03}, "moves_for_a_longest_of_1": {"N#1": "-0.06 0.99 -0.09", "Si#2": "-0.21 -0.64 0.17", "O#3": "0.01 -0.06 -0.24", "O#4": "0.47 0.35 0.05", "O#5": "-0.08 0.11 0.01", "O#6": "0.00 0.04 -0.06"}, "changes_of_bonds_with_those_moves": {"Si#2–O#4": -1.08, "Si#2–O#5": -0.26, "N#1–Si#2": 1.65, "Si#2–O#6": -0.2, "Si#2–O#3": 0.61, "N#1–O#3": 0.75, "N#1–Ga#7": -0.65, "N#1–Zn#8": -0.52}, "isotopes_in_r²SCAN": [{"change": "³⁰Si in place of ²⁸Si at Si#2", "wavenumber_cm⁻¹": 902, "shift_cm⁻¹": -11.6}, {"change": "¹⁵N in place of ¹⁴N at N#1", "wavenumber_cm⁻¹": 903, "shift_cm⁻¹": -10.1}, {"change": "¹⁸O in place of ¹⁶O at O#4", "wavenumber_cm⁻¹": 909, "shift_cm⁻¹": -4.5}], "by_method_cm⁻¹": {"r²SCAN": 913, "HSE06": 928, "PBEsol": 892, "RPBE": 914}, "methods'_range_as_%_of_their_mean": 4.0}, {"r²SCAN_wavenumber_cm⁻¹": 889, "degeneracy": 1, "lies": "27% above the host's phonon bands", "shares_of_its_kinetic_energy": {"Si#2": 0.4, "O#4": 0.27, "O#5": 0.23, "N#1": 0.07}, "moves_for_a_longest_of_1": {"N#1": "0.08 -0.54 0.04", "Si#2": "-0.89 0.22 -0.07", "O#3": "-0.01 0.03 0.16", "O#4": "0.85 0.52 0.11", "O#5": "0.75 -0.54 -0.09"}, "changes_of_bonds_with_those_moves": {"Si#2–O#4": -1.66, "Si#2–O#5": 1.8, "N#1–Si#2": -0.78, "Si#2–O#3": -0.3, "N#1–O#3": -0.44, "N#1–Ga#7": 0.4, "N#1–Zn#8": 0.25}, "isotopes_in_r²SCAN": [{"change": "³⁰Si in place of ²⁸Si at Si#2", "wavenumber_cm⁻¹": 877, "shift_cm⁻¹": -11.6}, {"change": "¹⁵N in place of ¹⁴N at N#1", "wavenumber_cm⁻¹": 886, "shift_cm⁻¹": -3.3}], "by_method_cm⁻¹": {"r²SCAN": 889, "HSE06": 899, "PBEsol": 863, "RPBE": 888}, "methods'_range_as_%_of_their_mean": 4.1}, {"r²SCAN_wavenumber_cm⁻¹": 816, "degeneracy": 1, "lies": "17% above the host's phonon bands", "shares_of_its_kinetic_energy": {"O#5": 0.41, "O#4": 0.22, "N#1": 0.17, "O#3": 0.09, "Si#2": 0.05, "O#6": 0.03}, "moves_for_a_longest_of_1": {"N#1": "-0.07 0.68 0.07", "Si#2": "-0.09 0.17 0.17", "O#3": "-0.01 0.02 -0.47", "O#4": "-0.59 -0.43 -0.10", "O#5": "0.76 -0.64 -0.13", "O#6": "-0.01 0.02 0.28"}, "changes_of_bonds_with_those_moves": {"Si#2–O#4": 0.75, "Si#2–O#5": 1.17, "N#1–Si#2": 0.51, "Si#2–O#6": 0.11, "Si#2–O#3": 0.52, "N#1–O#3": 0.83, "N#1–Ga#7": -0.5, "N#1–Zn#8": -0.36}, "isotopes_in_r²SCAN": [{"change": "³⁰Si in place of ²⁸Si at Si#2", "wavenumber_cm⁻¹": 814, "shift_cm⁻¹": -1.3}, {"change": "¹⁵N in place of ¹⁴N at N#1", "wavenumber_cm⁻¹": 810, "shift_cm⁻¹": -5.3}], "by_method_cm⁻¹": {"r²SCAN": 816, "HSE06": 834, "PBEsol": 790, "RPBE": 806}, "methods'_range_as_%_of_their_mean": 5.5}], "light_atoms_in_r²SCAN": [{"atom": "Si#2", "neighbours_Å": {"O#4": 1.648, "O#5": 1.661, "N#1": 1.739, "O#6": 1.766, "O#3": 1.817}, "principal_axes": [{"axis": "-0.48 -0.85 0.20", "force_constant_eV/Å²": 44.6, "own_wavenumber_cm⁻¹": 659, "quartiles_cm⁻¹": [350, 550, 910]}, {"axis": "-0.87 0.48 -0.07", "force_constant_eV/Å²": 42.7, "own_wavenumber_cm⁻¹": 644, "quartiles_cm⁻¹": [370, 550, 890]}, {"axis": "0.03 0.21 0.98", "force_constant_eV/Å²": 22.2, "own_wavenumber_cm⁻¹": 465, "quartiles_cm⁻¹": [300, 420, 560]}]}, {"atom": "N#1", "neighbours_Å": {"O#3": 1.595, "Si#2": 1.739, "Ga#7": 2.01, "Zn#8": 2.067}, "principal_axes": [{"axis": "0.10 -0.98 0.19", "force_constant_eV/Å²": 29.3, "own_wavenumber_cm⁻¹": 755, "quartiles_cm⁻¹": [530, 820, 910]}, {"axis": "-0.02 0.18 0.98", "force_constant_eV/Å²": 14.3, "own_wavenumber_cm⁻¹": 528, "quartiles_cm⁻¹": [300, 550, 690]}, {"axis": "0.99 0.10 0.00", "force_constant_eV/Å²": 12.6, "own_wavenumber_cm⁻¹": 495, "quartiles_cm⁻¹": [480, 490, 520]}]}], "bonds_by_method_Å": {"mean from Si#2 to O#4 and O#5": {"r²SCAN": 1.655, "HSE06": 1.653, "PBEsol": 1.666, "RPBE": 1.659}, "N#1–O#3": {"r²SCAN": 1.595, "HSE06": 1.544, "PBEsol": 1.573, "RPBE": 1.605}}, "host_crystal": {"primitive_cell_Å": ["6.6346 0.0248 0.0275", "-1.6479 2.8543 0.0000", "1.6985 0.9806 8.6074"], "supercell_matrices": {"84 sites": [[1, 2, -1], [0, -2, -1], [-1, 2, 0]]}}, "run_times": ["r²SCAN relaxation, force constants and local modes, in VASP, in the small cell (84 atoms): 6,722 s on 16 vCPUs (AMD EPYC).", "HSE06 relaxation and displacements, in VASP, in the small cell (84 atoms): 4,686 s on 32 vCPUs (AMD EPYC).", "PBEsol relaxation and displacements, in VASP, in the small cell (84 atoms): 1,502 s on 16 vCPUs (AMD EPYC).", "RPBE relaxation and displacements, in VASP, in the small cell (84 atoms): 1,109 s on 16 vCPUs (AMD EPYC).", "r²SCAN single point at another spin, in VASP, in the small cell (84 atoms): 373 s on 16 vCPUs (AMD EPYC)."]}